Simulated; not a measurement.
{"material": "amorphous Si₆₆Al₂₉Sr₅ oxynitride with 10% N", "family": "silicate, aluminate and oxynitride glasses", "design": {"Al": 29, "Mg": 0, "Sr": 5, "La": 0, "Y": 0, "Sc": 0, "Ta": 0, "Ti": 0, "nitrogen": 10}, "nominal_atomic_percent": {"Si": 24.27, "Al": 10.66, "Sr": 1.84, "O": 56.9, "N": 6.32}, "method": "One small cell of this glass, which a learned potential quenched from the melt. r²SCAN in the DFT code relaxed the atoms without spin, in a cell whose volume the potential had set, and HSE06 was run on the result. A gap lies between a cell's highest filled and lowest empty levels at Γ, so tail and defect states count. The formation energy is from the elements' crystals and O₂ and N₂ molecules, with no correction. The quench is many orders of magnitude faster than any real melt's, and the glass has no hydrogen or pores, so a deposited film may be denser or lighter. This composition may crystallise, unmix or lose nitrogen when it is really melted.", "check_against_measurements": "None of these values has been checked against measurements.", "atoms_in_the_cell": {"Al": 7, "N": 5, "O": 45, "Si": 20, "Sr": 2}, "shows_crystalline_order": false, "formation_energy_ev_per_atom": -2.772, "r2scan_gap_ev": 4.011, "hse06_gap_ev": 4.96, "relaxation": {"converged": true, "steps": 5, "energy_change_ev": -0.075, "largest_force_left_ev_per_angstrom": 0.05}, "structure_from_the_learned_potential": {"cubic_cell_side_angstrom": 10.31, "positions_angstrom": {"Al": [[7.775, 1.542, 0.487], [0.167, 1.573, 2.522], [2.247, 5.945, 7.995], [4.673, 0.689, 10.114], [2.944, 2.703, 1.572], [0.296, 7.939, 6.621], [6.715, 8.897, 1.054]], "N": [[1.586, 1.817, 6.663], [4.066, 6.054, 4.007], [1.493, 6.088, 9.709], [1.989, 7.262, 6.829], [6.331, 9.714, 7.344]], "O": [[3.72, 0.845, 1.374], [5.864, 9.67, 2.344], [0.162, 3.943, 5.659], [9.607, 8.723, 2.801], [5.554, 9.288, 10.01], [3.406, 6.437, 1.395], [8.752, 2.213, 1.999], [2.964, 3.935, 0.273], [3.393, 0.992, 8.915], [7.626, 4.613, 1.918], [2.604, 9.863, 6.695], [1.549, 7.114, 3.208], [3.523, 8.716, 2.796], [4.996, 5.827, 6.637], [6.229, 7.161, 8.597], [1.822, 4.28, 7.682], [7.363, 7.295, 1.29], [4.274, 8.176, 5.578], [8.293, 3.572, 4.356], [0.428, 1.078, 4.175], [9.456, 6.191, 2.68], [10.212, 8.24, 0.265], [6.32, 4.535, 8.705], [0.299, 0.322, 1.325], [4.385, 1.433, 6.616], [5.126, 3.458, 4.855], [6.108, 1.546, 0.161], [6.582, 2.107, 7.709], [1.23, 2.689, 1.779], [8.329, 2.754, 9.553], [9.899, 7.433, 5.052], [6.497, 1.152, 5.261], [9.89, 7.279, 8.134], [2.65, 4.032, 5.203], [9.219, 5.82, 0.087], [4.357, 0.915, 3.829], [8.299, 3.953, 7.114], [3.704, 3.579, 2.802], [3.927, 5.752, 9.002], [9.209, 1.722, 6.122], [4.036, 8.398, 8.199], [6.429, 2.398, 2.926], [6.575, 7.131, 4.848], [10.277, 9.696, 6.308], [8.18, 9.983, 0.801]], "Si": [[5.939, 0.935, 6.827], [0.312, 0.898, 5.8], [2.992, 0.995, 7.323], [2.947, 5.55, 0.122], [5.622, 8.688, 8.429], [1.599, 3.504, 6.28], [5.093, 6.782, 5.237], [5.428, 5.793, 8.211], [5.528, 2.003, 4.231], [7.377, 3.334, 8.329], [10.269, 7.34, 3.49], [10.291, 6.896, 9.653], [9.687, 9.355, 1.277], [9.007, 3.307, 5.799], [4.336, 10.131, 2.617], [8.346, 6.031, 1.497], [3.876, 4.321, 4.194], [3.212, 8.383, 6.786], [7.776, 3.291, 2.852], [3.159, 7.097, 2.895]], "Sr": [[7.766, 9.089, 5.134], [0.435, 3.587, 9.843]]}}, "structure_relaxed_by_dft": {"cubic_cell_side_angstrom": 10.31, "positions_angstrom": {"Al": [[7.753, 1.544, 0.493], [0.182, 1.555, 2.515], [2.26, 5.945, 7.979], [4.662, 0.677, 10.111], [2.941, 2.729, 1.577], [0.322, 7.916, 6.601], [6.697, 8.887, 1.044]], "N": [[1.584, 1.807, 6.651], [4.066, 6.072, 4.027], [1.494, 6.096, 9.694], [2.013, 7.245, 6.788], [6.305, 9.737, 7.361]], "O": [[3.719, 0.848, 1.376], [5.856, 9.663, 2.34], [0.166, 3.94, 5.674], [9.603, 8.724, 2.804], [5.535, 9.284, 10.011], [3.394, 6.452, 1.411], [8.755, 2.215, 1.995], [2.953, 3.96, 0.281], [3.395, 0.966, 8.901], [7.637, 4.613, 1.916], [2.615, 9.851, 6.679], [1.546, 7.132, 3.218], [3.519, 8.734, 2.823], [4.987, 5.847, 6.656], [6.248, 7.179, 8.588], [1.84, 4.275, 7.681], [7.38, 7.298, 1.289], [4.324, 8.196, 5.59], [8.316, 3.554, 4.356], [0.424, 1.06, 4.164], [9.478, 6.186, 2.66], [10.18, 8.229, 0.259], [6.335, 4.554, 8.712], [0.277, 0.316, 1.302], [4.371, 1.44, 6.603], [5.124, 3.476, 4.853], [6.088, 1.548, 0.176], [6.543, 2.121, 7.736], [1.227, 2.683, 1.754], [8.321, 2.751, 9.556], [9.889, 7.404, 5.049], [6.492, 1.176, 5.276], [9.897, 7.271, 8.116], [2.648, 4.03, 5.191], [9.22, 5.805, 0.066], [4.368, 0.933, 3.823], [8.297, 3.928, 7.115], [3.7, 3.603, 2.8], [3.931, 5.77, 9.014], [9.215, 1.701, 6.121], [4.031, 8.368, 8.192], [6.437, 2.411, 2.937], [6.595, 7.095, 4.853], [10.286, 9.677, 6.297], [8.159, 9.983, 0.801]], "Si": [[5.921, 0.952, 6.831], [0.309, 0.874, 5.789], [2.988, 0.977, 7.305], [2.952, 5.573, 0.129], [5.605, 8.69, 8.43], [1.607, 3.501, 6.28], [5.11, 6.795, 5.247], [5.442, 5.812, 8.216], [5.528, 2.02, 4.241], [7.366, 3.335, 8.33], [10.264, 7.34, 3.49], [10.281, 6.896, 9.636], [9.668, 9.347, 1.281], [9.015, 3.284, 5.806], [4.341, 10.143, 2.623], [8.361, 6.03, 1.486], [3.875, 4.339, 4.193], [3.228, 8.373, 6.771], [7.787, 3.295, 2.858], [3.156, 7.109, 2.918]], "Sr": [[7.743, 9.059, 5.223], [0.451, 3.592, 9.841]]}}, "run_times": ["a learned potential's quench at 7 K/ps in LAMMPS, 4 melts to a run, 4 runs (399 to 400 atoms): 3,951 to 4,162 s each on 4 vCPUs (AMD EPYC).", "a learned potential's quench of 6 small cells in LAMMPS (79 atoms): 307 s on 4 vCPUs (AMD EPYC).", "r²SCAN relaxation, 6 runs (79 to 82 atoms): 16 to 73 s each on 16 vCPUs (AMD EPYC, Intel Xeon).", "r²SCAN single point, 6 runs (79 to 82 atoms): 6 to 20 s each on 16 vCPUs (AMD EPYC, Intel Xeon).", "HSE06 single point, 6 runs (79 to 82 atoms): 14 to 29 s each on 16 vCPUs (AMD EPYC)."]}